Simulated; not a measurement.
{"series": "Adsorption of CF2 on α-Al₂O₃(0001), beyond DFT", "what_changes": "how the surface is ended", "about": "These values are gathered from the members' own records, and the series may have further members that aren't given here. A pair of members is compared in the methods that have both. The methods disagree on it if two put it in opposite orders, each by more than any stated margin, and it's otherwise too close to tell if one is within that margin. Signs are counted likewise. A percentage is null where the mean size is within the margin. Agreement between methods doesn't show that they're right.", "quantities": [{"quantity": "adsorption energy, in eV", "methods_and_checks": ["Plane-wave PAW DFT, with one adsorbate in a periodic slab's cell. A learned potential proposed the poses, r²SCAN+rVV10 relaxed the best, and the other functionals took its lowest structure, which they relaxed again on metals and left as it was elsewhere, so another form may be lower in them. Each value is for the lowest structure found in which the adsorbate stays whole, counted from the clean slab and the free adsorbate, and is negative for binding. A member that reacted in every start, or in effect in its lowest structure, is missing. Reactions weren't searched for and no barrier was calculated, so a member with no remark on a lower product may be only metastable too. Members can also differ in their cell, as each one's coverage shows, and unlike surfaces in their slab's thickness and in how fully they're ended. The methods beyond DFT are single points on r²SCAN+rVV10's structures. The RPA takes the whole slab and PBEsol's orbitals, and rSE adds renormalised single excitations. A CCSD(T)-corrected value is RPA+rSE's on the slab, or failing that r²SCAN+rVV10's, plus CCSD(T)'s difference from it on a capped cluster."], "members": [{"member": "bare α-Al₂O₃(0001)", "note": "0.7 per nm²; C bonded to the surface's Al at 2.02 Å; the search also met a lower product of a reaction, at -2.63 eV in r²SCAN+rVV10; in r²SCAN+rVV10 its class is unchecked against measurements; in RPA+rSE its class is unchecked against measurements", "RPA+rSE": -1.15, "RPA": -0.93, "r²SCAN+rVV10": -1.4, "rev-vdW-DF2": -1.27, "RPBE-D3": -1.15, "HSE06-D3": -1.24, "ωB97M-V": -1.07}, {"member": "fluorinated α-Al₂O₃(0001), with 15.3 bridging F per nm²", "note": "0.7 per nm²; no bond to the surface; in r²SCAN+rVV10 its class is unchecked against measurements; in RPA+rSE its class is unchecked against measurements", "RPA+rSE": -0.14, "RPA": -0.1, "r²SCAN+rVV10": -0.18, "rev-vdW-DF2": -0.12, "RPBE-D3": -0.1, "HSE06-D3": -0.14, "ωB97M-V": -0.16}, {"member": "hydroxylated α-Al₂O₃(0001), with 15.3 bridging OH per nm²", "note": "0.7 per nm²; C bonded to the surface's O at 1.57 Å, hydrogen-bonded; in r²SCAN+rVV10 its class is unchecked against measurements; in RPA+rSE its class is unchecked against measurements", "RPA+rSE": -0.41, "RPA": -0.28, "r²SCAN+rVV10": -0.69, "rev-vdW-DF2": -0.59, "RPBE-D3": -0.41, "HSE06-D3": -0.58, "ωB97M-V": -0.49}], "agreement": {"margin": 0.05, "all methods": {"on_each_member's_sign": {"agree": 3, "disagree": 0}, "on_each_pair's_order": {"agree": 3, "disagree": 0}}, "RPA against RPA+rSE": {"on_each_member's_sign": {"agree": 3, "disagree": 0}, "on_each_pair's_order": {"agree": 3, "disagree": 0}, "mean_difference": 0.13, "mean_absolute_difference_as_percent_of_the_mean_size": 22.9, "mean_absolute_difference_in_changes_between_members_as_percent_of_their_mean_size": 17.8}, "r²SCAN+rVV10 against RPA+rSE": {"on_each_member's_sign": {"agree": 3, "disagree": 0}, "on_each_pair's_order": {"agree": 3, "disagree": 0}, "mean_difference": -0.19, "mean_absolute_difference_as_percent_of_the_mean_size": 33.5, "mean_absolute_difference_in_changes_between_members_as_percent_of_their_mean_size": 23.8}, "rev-vdW-DF2 against RPA+rSE": {"on_each_member's_sign": {"agree": 3, "disagree": 0}, "on_each_pair's_order": {"agree": 3, "disagree": 0}, "mean_difference": -0.0933, "mean_absolute_difference_as_percent_of_the_mean_size": 18.8, "mean_absolute_difference_in_changes_between_members_as_percent_of_their_mean_size": 19.8}, "RPBE-D3 against RPA+rSE": {"on_each_member's_sign": {"agree": 3, "disagree": 0}, "on_each_pair's_order": {"agree": 3, "disagree": 0}, "mean_difference": 0.0133, "mean_absolute_difference_as_percent_of_the_mean_size": 2.4, "mean_absolute_difference_in_changes_between_members_as_percent_of_their_mean_size": 4.0}, "HSE06-D3 against RPA+rSE": {"on_each_member's_sign": {"agree": 3, "disagree": 0}, "on_each_pair's_order": {"agree": 3, "disagree": 0}, "mean_difference": -0.0867, "mean_absolute_difference_as_percent_of_the_mean_size": 15.3, "mean_absolute_difference_in_changes_between_members_as_percent_of_their_mean_size": 16.8}, "ωB97M-V against RPA+rSE": {"on_each_member's_sign": {"agree": 3, "disagree": 0}, "on_each_pair's_order": {"agree": 3, "disagree": 0}, "mean_difference": -0.00667, "mean_absolute_difference_as_percent_of_the_mean_size": 10.6, "mean_absolute_difference_in_changes_between_members_as_percent_of_their_mean_size": 15.8}}}]}